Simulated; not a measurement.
{"formula": "LaGa2Al", "space_group": "C2/m", "property": "orbital make-up of the electronic states", "method": {"name": "r²SCAN, with Löwdin's projections of the states", "program": "our DFT code", "known_error": "In our tests on 61 crystals, our DFT code and VASP agreed within 0.05 eV on a centre and 1 point on a share nine times in ten, but another choice of orbitals often changes a share by 10 to 60% of itself, and typically moves a centre by 0.1 eV, or by 0.3 for an early metal's d and 0.7 for a metal's p."}, "notes": ["Our DFT code projects the states on free atoms' orbitals, made orthogonal by Löwdin's method, and our own script averages over energy, so counts and shares are approximate.", "A shell's centre is the mean energy of the middle 80% of its filled states, over all its element's atoms, and its marks are the means around their 10% and 90% points. Its count includes its share of the bonds, so a formally empty shell has one too.", "Energies are from the Fermi level, and states are counted down to −12 eV, or −17 for La 5d, Ga 4s, Ga 4p and Al 3p. A shell may have gaps between its marks, so its centre is a mean and needn't be a level. Weight in a distant band can pull a mark far out, and the centre too.", "Densities of states are of both spins, and are converged to about 5%, except beside narrow peaks and in dips. Those at the Fermi level are averaged over about 0.1 eV, so beside a steep edge they take in its tail.", "The rest of the states lies in shells that aren't named, such as most elements' outer s, or in no orbital, as between the atoms. Most metals' empty p shells aren't projected on, so their neighbours' counts and shares take in part of that weight.", "The d shell of La is wide enough to take in part of the neighbours' states, so its weight in the filled states and at the Fermi level can be too high.", "The f shell of La is empty in the free atom, so its count is mixed in from other states, and its weight in the filled states and at the Fermi level depends much on the projection."], "values": {"filled_shells": {"La 5d": {"electrons_per_atom": 2.2, "centre_eV": -2.33, "lower_mark_eV": -6.8, "upper_mark_eV": -0.5}, "La 4f": {"electrons_per_atom": 0.1, "centre_eV": -1.73, "lower_mark_eV": -4.9, "upper_mark_eV": -0.3}, "Ga 4s": {"electrons_per_atom": 1.0, "centre_eV": -6.93, "lower_mark_eV": -9.5, "upper_mark_eV": -3.2}, "Ga 4p": {"electrons_per_atom": 2.2, "centre_eV": -3.06, "lower_mark_eV": -7.3, "upper_mark_eV": -1.0}, "Al 3p": {"electrons_per_atom": 1.9, "centre_eV": -3.56, "lower_mark_eV": -8.5, "upper_mark_eV": -1.2}}, "states_at_the_fermi_level_per_eV_per_atom": 0.16, "mean_states_per_eV_per_atom_in_ranges_from_the_fermi_level": {"−1.5 to 0 eV": 0.37, "−0.3 to 0 eV": 0.18, "0 to 0.3 eV": 0.19, "0 to 1.5 eV": 0.57}, "shares_at_the_fermi_level_percent": {"La 5d": 45, "Ga 4p": 27, "Al 3p": 11, "La 4f": 7, "Ga 4s": 3, "the rest": 7}, "states_at_the_fermi_level_per_eV_per_atom_of_its_element": {"La 5d": 0.29, "La 4f": 0.047, "Ga 4s": 0.009, "Ga 4p": 0.087, "Al 3p": 0.07}}, "structure": {"cell": {"a": 11.707, "b": 4.265, "c": 7.286, "beta": 107}, "sites": [["La", "4i", 0.109, 0, 0.2947], ["Ga", "4i", 0.3955, 0, 0.3916], ["Ga", "4i", 0.4032, 0, 0.0409], ["Al", "4i", 0.1859, 0, 0.8201]], "relaxed_in": "r²SCAN", "starting_structure": "a guess, made by putting other elements into another crystal's structure, and relaxing or resizing it with learned potentials"}, "ground_state": {"method": "r²SCAN", "program": "our DFT code", "energy_above_hull_meV_per_atom": 0, "magnetic_order": "none"}, "notes_on_the_results": {"notes": ["Within 1.5 eV of the Fermi level the density of states, per eV and atom and averaged over about 0.1 eV, is highest (0.92) at the upper end of that range. Within 1.5 eV of the Fermi level it is lowest (0.15) at +0.05 eV."]}, "run_times": {"this_property": ["Our DFT code, r²SCAN single point with density of states (8 atoms, 405 k-points, 2,890-point k-mesh for the density of states): 35 s on 16 vCPUs (AMD EPYC)."]}}